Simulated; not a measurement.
{"series": "Pairs of Ti on a site of Hf with a defect on a site of Si in zircon-type HfSiO4, at the charge -1", "what_changes": "the partner", "about": "These values are gathered from the members' own records, and the series may have further members that aren't given here. A pair of members is compared in the methods that have both. The methods disagree on it if two put it in opposite orders, each by more than any stated margin, and it's otherwise too close to tell if one is within that margin. Signs are counted likewise. A percentage is null where the mean size is within the margin. Agreement between methods doesn't show that they're right.", "quantities": [{"quantity": "the relaxation volume with the Fermi level tied to the valence band's edge, in Å³", "methods_and_checks": ["Plane-wave PAW DFT, from supercells' stresses, with each method on its own lattice. Against measurements, and as a share of their mean size, HSE06 missed the volumes of 12 dopants in Si, Ge, GaAs and diamond by 20% on average, the pressure shifts of 16 levels in Si, Ge, GaAs and InP by 19%, and the traceless dipoles of 6 defects in Si and diamond by 26%, with every clear sign right. Most of those levels' shifts are largely the band's own. No other host was checked, and so no oxide or nitride."], "members": [{"member": "Al on a site of Si", "HSE06": -1.8, "DD-r²SCAN": -1.8, "r²SCAN": -1.2, "HSEsol": -1.9}, {"member": "B on a site of Si", "HSE06": -11.3, "DD-r²SCAN": -11.4, "r²SCAN": -11.2}, {"member": "P on a site of Si", "HSE06": 3.3, "DD-r²SCAN": 3.1, "r²SCAN": 2.7}, {"member": "a vacancy of Si", "HSE06": 2.9, "DD-r²SCAN": 1.7, "r²SCAN": 2.1}], "agreement": {"margin": 0.7, "all methods": {"on_each_member's_sign": {"agree": 4, "disagree": 0}, "on_each_pair's_order": {"agree": 5, "disagree": 0, "too_close_to_tell": 1}}, "DD-r²SCAN against HSE06": {"on_each_member's_sign": {"agree": 4, "disagree": 0}, "on_each_pair's_order": {"agree": 5, "disagree": 0, "too_close_to_tell": 1}, "mean_difference": -0.375, "mean_absolute_difference_as_percent_of_the_mean_size": 7.8, "mean_absolute_difference_in_changes_between_members_as_percent_of_their_mean_size": 7.6}, "r²SCAN against HSE06": {"on_each_member's_sign": {"agree": 4, "disagree": 0}, "on_each_pair's_order": {"agree": 5, "disagree": 0, "too_close_to_tell": 1}, "mean_difference": -0.175, "mean_absolute_difference_as_percent_of_the_mean_size": 10.9, "mean_absolute_difference_in_changes_between_members_as_percent_of_their_mean_size": 10.1}}}]}